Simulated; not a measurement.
{"property": "local vibrational modes of a defect", "host": "silicon", "formula": "Si", "defect": "Bi on a site of Si paired with C on a site of Si", "symbol": "Bi_Si–C_Si", "charge": "-1", "space_group_of_the_host": "Fd-3m", "series": ["Local modes of C on a site of Si paired with another defect, in silicon", "Local modes of Bi_Si–C_Si in silicon, by charge", "Local modes of Bi_Si–C_Si(-1) across hosts"], "method": "Every value is calculated by DFT, and not measured, in the plane-wave PAW program VASP 6.6.1, and is in the meta-GGA r²SCAN unless it's under another method's name. The cell has 216 sites, on the lattice of r²SCAN in our DFT code, with one mean-value k-point, a cutoff of 500 eV and the PAW files Bi_d_GW, C_GW_new and Si. Its charge has a uniform background, and its forces no correction for that. Each run began with a rough one in PBEsol, from neutral atoms, whose mismatch in charge can set off a BRMIX warning there. The form and spin that it starts from were the lowest at this charge in HSE06, in a search of many sites, shapes and spins in our DFT code, on an earlier build, in which this charge is stable for some Fermi levels. That leaves out states whose carrier spreads into the host's bands. Such a search misses a lower form in about 4% of cases. r²SCAN relaxed that start, and moved the light atom (C#1) by ±0.02 Å along three axes. The other force constants began as the perfect supercell's in r²SCAN, with guessed springs for new bonds. Those that a local mode needs were then calculated, by further moves along it, until at least 95% of it lay along calculated moves. That analysis is by our own code. To compare methods, r²SCAN, the screened hybrid HSE06 and the GGAs PBEsol and RPBE were each set to relax the defect in a cell of 64 sites with one k-point, and to move it there along the highest of those modes, up to three (only the highest of a degenerate set), allowing for a small change in their shape. All keep that one lattice. Each method's own would change its values. There is no dispersion term, spin–orbit coupling, temperature or zero-point expansion of the lattice.", "lab_check": "For modes of heavier atoms, r²SCAN passed a check against 45 measured lines in semiconductors, with none in an oxide. It found no mode for one. Its harmonic values of the rest were 2.0% off on average and 9% at worst, and its changes between defects in one host were 8% off, with the right sign in 269 of the 270 that were over 3%. HSE06 was about 2% off, and PBEsol and RPBE 3 to 4% too low. Over both H and heavier atoms, 45 isotope shifts were 4.6% off. Most of the measured lines were read in abstracts, reviews and tables, and no mode in a gap of the host's bands was among them.", "known_error": "In four defects in silicon, a 2×2×2 k-mesh changed the local modes in this cell by at most 1.3%. But it changed the two of H beside Pt by 6% and 25%, and H beside Ag didn't converge on it, so a defect with a deep level and a soft bond can be much further off. Harder PAW files at 950 eV changed 115 defects' modes by 0.5% on average and 7% at most. Moving every atom changed three defects' by at most 0.2%. A mode near a band's edge can count as local in one cell and not in another, and one can be missed if it's weakly localised, above all in a gap, or if it lies mostly on a displaced neighbour. Under 1,000 cm⁻¹ HSE06's values, which come from its forces, are now and then rough. ", "definitions": "A local mode here lies outside the perfect crystal's phonon bands (over 1% above their top, or in a gap and 2.5% clear of them), and has at least 30% of its kinetic energy on the light atoms and their neighbours. The defect's other atoms may have modes of their own, which are given apart, and only where they were calculated and lie over 2% above the bands. The point group is that of the atoms within about 3 Å of the defect, to 0.05 Å. Modes that it makes degenerate are given as one, at their mean, since the cell's shape and its k-points can split them, and can lower the point group too. Wavenumbers are harmonic unless they're called anharmonic, and are for each element's commonest isotope. Whether a mode shows in infrared absorption or Raman scattering isn't calculated. A light atom's force constants and own wavenumbers are with every other atom held, along its three principal axes, and aren't lines of a spectrum. Its quartiles are those of the wavenumbers among which its kinetic energy along that axis is shared once all atoms move. Inside the host's bands these are rough, since they rest mostly on the perfect crystal's force constants, and are no sharp lines. A small v is a vacancy.", "notes": ["In the search this charge was stable over less than 0.15 eV of Fermi levels in HSE06, so it may not occur in equilibrium."], "structure_in_r²SCAN": {"shape": "One C lies 0.71 Å from a 4-fold site of Si, with 3 Si at 1.88 to 1.90 Å. One Bi lies on a 4-fold site of Si, with 3 Si at 2.65 to 2.66 Å and 1 C at 2.80 Å. Those two atoms are 2.80 Å apart.", "point_group": "Cs, but within 0.15 Å of C3v", "atoms_Å": {"C#1": "0.000 0.000 0.000", "Si#2": "0.867 -1.440 0.851", "Si#3": "-1.440 0.867 0.851", "Si#4": "0.862 0.862 -1.457", "Bi#5": "-1.596 -1.595 -1.662"}, "largest_force_left_eV/Å": 0.005}, "electrons_in_r²SCAN": {"net_spin_μB": 0, "least_gap_within_one_spin_at_the_k_point_eV": 0.51, "energies_of_other_net_spins_above_it_unrelaxed_with_64_sites_and_one_k_point_eV": {"2 μB": 0.59}}, "top_of_the_host's_phonon_bands_in_r²SCAN": "519 cm⁻¹, from the force constants of a perfect cell of 216 sites.", "local_modes": [{"r²SCAN_wavenumber_cm⁻¹": 762, "degeneracy": 1, "lies": "47% above the host's phonon bands", "shares_of_its_kinetic_energy": {"C#1": 0.81, "Si#2": 0.09, "Si#3": 0.09}, "moves_for_a_longest_of_1": {"C#1": "-0.70 0.71 0.00", "Si#2": "0.12 -0.17 0.08", "Si#3": "0.16 -0.12 -0.08"}, "changes_of_bonds_with_those_moves": {"C#1–Si#2": 1.09, "C#1–Si#3": -1.08}, "direction_of_C#1's_move": "0° from a ⟨110⟩ direction", "isotopes_in_r²SCAN": [{"change": "¹³C in place of ¹²C at C#1", "wavenumber_cm⁻¹": 737, "shift_cm⁻¹": -24.0}], "by_method_with_64_sites_and_one_k_point_cm⁻¹": {"r²SCAN": 778, "HSE06": 796, "PBEsol": 764, "RPBE": 762}, "methods'_range_as_%_of_their_mean": 4.4}, {"r²SCAN_wavenumber_cm⁻¹": 737, "degeneracy": 1, "lies": "42% above the host's phonon bands", "shares_of_its_kinetic_energy": {"C#1": 0.8, "Si#4": 0.11, "Si#3": 0.04, "Si#2": 0.04}, "moves_for_a_longest_of_1": {"C#1": "-0.40 -0.39 0.83", "Si#2": "-0.03 0.10 -0.10", "Si#3": "0.11 -0.03 -0.10", "Si#4": "0.12 0.12 -0.18"}, "changes_of_bonds_with_those_moves": {"C#1–Si#2": -0.63, "C#1–Si#3": -0.64, "C#1–Si#4": 1.24}, "direction_of_C#1's_move": "21° from a ⟨111⟩ direction", "isotopes_in_r²SCAN": [{"change": "¹³C in place of ¹²C at C#1", "wavenumber_cm⁻¹": 714, "shift_cm⁻¹": -23.1}, {"change": "³⁰Si in place of ²⁸Si at Si#4", "wavenumber_cm⁻¹": 735, "shift_cm⁻¹": -2.7}], "by_method_with_64_sites_and_one_k_point_cm⁻¹": {"r²SCAN": 701, "HSE06": 718, "PBEsol": 687, "RPBE": 687}, "methods'_range_as_%_of_their_mean": 4.5}], "light_atoms_in_r²SCAN": [{"atom": "C#1", "neighbours_Å": {"Si#2": 1.884, "Si#3": 1.884, "Si#4": 1.899}, "principal_axes": [{"axis": "0.71 -0.71 0.00", "force_constant_eV/Å²": 21.3, "own_wavenumber_cm⁻¹": 694, "quartiles_cm⁻¹": [760, 760, 760]}, {"axis": "0.40 0.39 -0.83", "force_constant_eV/Å²": 19.9, "own_wavenumber_cm⁻¹": 672, "quartiles_cm⁻¹": [740, 740, 740]}, {"axis": "-0.58 -0.58 -0.56", "force_constant_eV/Å²": 3.63, "own_wavenumber_cm⁻¹": 287, "quartiles_cm⁻¹": [270, 270, 310]}]}], "bonds_by_method_with_64_sites_and_one_k_point_Å": {"mean from C#1 to Si#2, Si#3 and Si#4": {"r²SCAN": 1.898, "HSE06": 1.892, "PBEsol": 1.907, "RPBE": 1.91}}, "host_crystal": {"primitive_cell_Å": ["0.0000 2.7221 -2.7221", "-2.7221 -2.7221 0.0000", "0.0000 2.7221 2.7221"], "supercell_matrices": {"216 sites": [[-3, -6, -3], [-3, 0, 3], [-3, 0, -3]], "64 sites": [[-2, -4, -2], [-2, 0, 2], [-2, 0, -2]]}}, "run_times": ["r²SCAN relaxation, force constants and local modes, in VASP, in the main cell (216 atoms): 3,529 s on 32 vCPUs (AMD EPYC).", "r²SCAN relaxation and displacements, in VASP, in the small cell (64 atoms): 309 s on 16 vCPUs (AMD EPYC).", "HSE06 relaxation and displacements, in VASP, in the small cell (64 atoms): 748 s on 16 vCPUs (Intel Xeon).", "PBEsol relaxation and displacements, in VASP, in the small cell (64 atoms): 137 s on 16 vCPUs (AMD EPYC).", "RPBE relaxation and displacements, in VASP, in the small cell (64 atoms): 140 s on 16 vCPUs (AMD EPYC).", "r²SCAN single point at another spin, in VASP, in the small cell (64 atoms): 93 s on 16 vCPUs (AMD EPYC)."]}